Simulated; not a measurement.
{"property": "nucleation of a metal on a surface: a small cluster, flat against heaped", "metal": "Rh", "atoms": 5, "substrate": "W(110)", "series": ["Rh clusters on W(110), by the number of atoms", "Clusters of 5 atoms on W(110), by the metal", "Clusters of 5 Rh atoms, by the substrate"], "slab": "The slab was cut from the bulk crystal, and its lowest 48 atoms are held. Its cell has 96 atoms.", "method": "Plane-wave PAW DFT, with a dipole correction, a 3×3 k-mesh and 0.15 eV of Gaussian smearing, from which the energies are extrapolated to none. r²SCAN+rVV10 (cutoff 450 eV) chose the structures. RPBE (420 eV) and PBEsol (420 eV) relaxed those again wherever they give a value, with no wider search. Each of these has its own lattice constant. In the DFT code each final energy had a search for lower electronic states with collinear spins, which doesn't try every magnetic order. There is no spin–orbit, zero-point or thermal term, and no vibrations were calculated. The free atom is in each method's lowest state, which needn't be the real atom's.", "search": "The learned potentials PET-MAD-S v1.6.0 and PET-OMat-S v1.0.0 (with D3) relaxed 200 random, grown and altered starts, and any that split or came within 4.3 Å of its periodic image was dropped. r²SCAN+rVV10 at 450 eV on a 2×2 k-mesh shifted off Γ began to relax 14 of their low structures, and went on with 4, of which 2 had the full settings. A potential also chose some of the relaxations' steps, but every structure here ends on DFT's own forces (at most 0.06 eV/Å, or 0.08 in the other relaxed methods).", "definitions": "A cluster is heaped if an atom sits on top of others, or stands over 1.2 Å above one and clearly further from the slab, so an upright one counts. Any other is called flat, and can be tilted, puckered or even three-dimensional. Either may be a saddle. One under which a bond of the slab has parted counts apart, as reacted. Reactions, alloying and defects weren't searched for. But for their difference, the energies are of the lower of flat and heaped, and a positive binding is a gain.", "known_errors": "This method missed our own marks against measurements. In r²SCAN+rVV10, dimers' binding on metals had a median error of 47% (0.09 eV; always guessing the measured median gives 34%), too strong in 6 of 14, with the right sign in 10 of 11 changes over 0.1 eV. Lone atoms' binding, nearly all on metals, had a median error of 26% (0.53 eV; always guessing the measured median gives 15%), too strong in 21 of 26, with the right sign in 48 of 62 changes over 0.1 eV. Whether the flat cluster of six is the lower gave the observed wetting in 50 of 59 pairs, and wrongly said 'wets' in 9 and 'does not wet' in 0, while guessing that metals alone are wetted gets 50. No nitride, silica or passivated face was among these. A search of twice the effort from another seed, on 25 random pairs of this sort, ended over 0.1 eV lower for 8 of 129 structures and as much higher for 1 (by at most 1.2 eV, or 11% of that one's binding against free atoms). It found 6 forms that the first hadn't, and missed 3. With a denser mesh (and a metal one layer thicker) or a wider sheet, the binding per atom of 12 clusters of four against free atoms moved by at most 0.09 eV (2%). Heaped less flat moved by at most 0.11 eV (10% of its mean size), but for one case whose new search missed the lowest heap, by 2.0 eV.", "energies_eV": {"heaped less flat, for the whole cluster (positive if flat is lower)": {"r²SCAN+rVV10": 3.39, "RPBE": 3.19, "PBEsol": 3.13}, "binding per atom, against lone adatoms": {"r²SCAN+rVV10": 0.18, "RPBE": 0.11, "PBEsol": 0.2}, "binding of the last atom, against a lone adatom": {"r²SCAN+rVV10": 0.28, "RPBE": 0.19, "PBEsol": 0.31}, "energy per atom over the bulk metal": {"r²SCAN+rVV10": -0.71, "RPBE": -0.87, "PBEsol": -0.61}, "binding per atom, against free atoms": {"r²SCAN+rVV10": 6.5, "RPBE": 5.86, "PBEsol": 7.28}, "binding against two clusters, of 3 and 2 atoms": {"r²SCAN+rVV10": 0.54, "RPBE": 0.41, "PBEsol": 0.55}}, "agreement_on_the_sign": {"heaped less flat, for the whole cluster (positive if flat is lower)": "all 3 methods agree", "binding per atom, against lone adatoms": "all 3 methods agree"}, "structures_in_r²SCAN+rVV10": {"surface_cell_ang": [[10.95, -7.74], [7.3, 10.33]], "flat": {"shape": "a line", "raised_atoms": 0, "distances_between_neighbours_ang": [2.79, 2.79, 2.8, 2.81], "each_atom's_nearest_in_the_slab_ang": ["W 2.44, W 2.51, W 2.77", "W 2.48, W 2.48, W 2.78", "W 2.47, W 2.47, W 2.83, W 2.84", "W 2.48, W 2.48, W 2.78", "W 2.44, W 2.51, W 2.78"], "heights_over_the_clean_slab's_highest_atom_but_H_ang": [1.87, 1.87, 1.87, 1.87, 1.87], "largest_move_of_a_slab_atom_but_H_ang": 0.16, "bader_charge_e": -3.12, "atoms'_Hirshfeld_moments_muB": [0.0, 0.0, 0.0, 0.0, 0.0], "moment_of_the_cell_muB": 0.0, "work_function_eV": 4.38, "binding_within_the_cluster_lifted_off_and_frozen_eV": 5.85, "binding_of_that_frozen_cluster_to_the_slab_eV": 26.62, "distance_to_its_periodic_image_ang": 7.5, "atoms_from_its_middle_ang": ["Rh -5.59 -0.02 0.00", "Rh -2.79 0.03 0.00", "Rh 0.00 0.00 0.00", "Rh 2.79 -0.03 0.00", "Rh 5.59 0.02 0.00"], "nearest_slab_atoms_ang": ["W -6.44 -1.36 -1.84", "W 6.45 1.36 -1.84", "W 1.03 1.35 -1.79", "W -1.03 -1.35 -1.79", "W 1.72 -1.37 -1.80", "W -1.72 1.36 -1.80", "W -3.74 -1.36 -1.81", "W 3.75 1.36 -1.81", "W 4.47 -1.34 -1.79", "W -4.47 1.34 -1.79", "W -7.23 1.29 -1.81", "W 7.24 -1.29 -1.81"]}, "heaped": {"shape": "three-dimensional", "raised_atoms": 1, "distances_between_neighbours_ang": [2.52, 2.52, 2.65, 2.65, 2.69, 2.69, 2.69, 2.69], "each_atom's_nearest_in_the_slab_ang": ["W 2.41, W 2.54", "W 2.41, W 2.54", "W 3.58", "W 2.50, W 2.50, W 2.72", "W 2.50, W 2.50, W 2.72"], "heights_over_the_clean_slab's_highest_atom_but_H_ang": [1.9, 1.9, 3.68, 1.94, 1.94], "largest_move_of_a_slab_atom_but_H_ang": 0.12, "bader_charge_e": -2.12, "atoms'_Hirshfeld_moments_muB": [0.0, 0.0, 0.0, 0.0, 0.0], "moment_of_the_cell_muB": 0.0, "work_function_eV": 4.67, "binding_within_the_cluster_lifted_off_and_frozen_eV": 11.8, "binding_of_that_frozen_cluster_to_the_slab_eV": 17.29, "distance_to_its_periodic_image_ang": 9.1, "atoms_from_its_middle_ang": ["Rh 1.03 1.46 -0.37", "Rh -1.03 -1.46 -0.37", "Rh 0.00 0.00 1.41", "Rh -1.64 1.16 -0.33", "Rh 1.64 -1.16 -0.33"], "nearest_slab_atoms_ang": ["W -1.90 -2.68 -2.27", "W 1.89 2.68 -2.27", "W -0.87 2.65 -2.19", "W -2.78 -0.06 -2.19", "W 0.87 -2.64 -2.19", "W 2.78 0.06 -2.19", "W 0.00 0.00 -2.17", "W 3.59 -2.54 -2.19", "W -3.60 2.54 -2.19"]}}, "lone_adatom": {"binding_against_the_free_atom_eV": {"r²SCAN+rVV10": 6.32, "RPBE": 5.75, "PBEsol": 7.09}, "in_r²SCAN+rVV10": {"each_atom's_nearest_in_the_slab_ang": ["W 2.45, W 2.45"], "heights_over_the_clean_slab's_highest_atom_but_H_ang": [1.85], "largest_move_of_a_slab_atom_but_H_ang": 0.07, "bader_charge_e": -0.66, "atoms'_Hirshfeld_moments_muB": [0.0], "moment_of_the_cell_muB": 0.0, "work_function_eV": 4.76}}, "free_atom's_unpaired_electrons": {"r²SCAN+rVV10": 3.0, "RPBE": 3.0, "PBEsol": 3.0}, "bulk_metal_cohesive_energy_eV": {"r²SCAN+rVV10": 5.79, "RPBE": 4.99, "PBEsol": 6.68}, "clean_slab_in_r²SCAN+rVV10": {"work_function_eV": 4.98}, "other_runs": "Those of the lone adatom, the clean slab and the other references are in this pair's record of two atoms, and each smaller cluster's in its own.", "run_times": ["search for a cluster's structures on the learned potential PET-MAD-S v1.6.0 (101 atoms): 610 s on 8 vCPUs (AMD EPYC).", "search for a cluster's structures on the learned potential PET-OMat-S v1.0.0 (101 atoms): 266 s on 8 vCPUs (AMD EPYC).", "r²SCAN+rVV10 points of a first look at a cluster (first steps chosen on PET-MAD-S v1.6.0, corrected to them), in the DFT code, 6 runs (101 atoms): 350 to 615 s each on 16 vCPUs (AMD EPYC).", "r²SCAN+rVV10 points of a first look at a cluster (first steps chosen on PET-OMat-S v1.0.0, corrected to them), in the DFT code, 8 runs (101 atoms): 339 to 592 s each on 16 vCPUs (AMD EPYC).", "r²SCAN+rVV10 points that relax a cluster (first steps chosen on PET-OMat-S v1.0.0, corrected to them), in the DFT code (101 atoms): 316 s on 8 vCPUs (AMD EPYC).", "r²SCAN+rVV10 points that relax a cluster (first steps chosen on PET-OMat-S v1.0.0, corrected to them), in the DFT code, 2 runs (101 atoms): 1,376 to 2,203 s each on 16 vCPUs (AMD EPYC).", "r²SCAN+rVV10 points that relax a cluster, with the search for lower states (first steps chosen on PET-OMat-S v1.0.0, corrected to them), in the DFT code (101 atoms): 1,378 s on 32 vCPUs (Intel Xeon).", "r²SCAN+rVV10 points that relax a cluster, with the search for lower states (first steps chosen on PET-MAD-S v1.6.0, corrected to them), in the DFT code (101 atoms): 1,095 s on 32 vCPUs (AMD EPYC).", "RPBE points that relax a cluster, with the search for lower states (first steps chosen on PET-OMat-S v1.0.0, corrected to them), in the DFT code (101 atoms): 203 s on 32 vCPUs (AMD EPYC).", "PBEsol points that relax a cluster, with the search for lower states (first steps chosen on PET-OMat-S v1.0.0, corrected to them), in the DFT code (101 atoms): 495 s on 32 vCPUs (Intel Xeon).", "r²SCAN+rVV10 single points of a cluster lifted off its slab, with the search for lower states, in the DFT code, 2 runs (5 atoms): 432 to 1,886 s each on 8 vCPUs (AMD EPYC).", "RPBE points that relax a cluster, with the search for lower states (first steps chosen on PET-MAD-S v1.6.0, corrected to them), in the DFT code (101 atoms): 398 s on 32 vCPUs (AMD EPYC).", "PBEsol points that relax a cluster, with the search for lower states (first steps chosen on PET-MAD-S v1.6.0, corrected to them), in the DFT code (101 atoms): 355 s on 32 vCPUs (AMD EPYC)."]}